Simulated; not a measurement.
{"formula": "Fr3PtO4", "space_group": "I4/mmm", "property": "altermagnetism and spin splitting", "method": {"name": "r²SCAN", "program": "dft", "known_error": "Its classing of a given order agreed with a second analysis for all 137 antiferromagnets in our tests, so it is as sure as the calculated order and structure."}, "notes": ["In the calculated order, spins are opposed in all of the Pt–Pt pairs at 6.37 Å and in none at 6.98 Å. The real crystal's pattern can be another.", "The values leave out spin–orbit coupling.", "The remaining notes are on the crystal's structure and ground state.", "Nearly all the compounds of Fr from which the hull is built are copies of like elements' compounds, so a missing competing phase is likelier than usual.", "The magnetic orders were compared without spin–orbit coupling, which is strong on Pt, and can change which is lowest.", "r²SCAN can choose the wrong magnetic order, or give one to a crystal that really has none."], "caution": "The crystal's structure or ground state is in some doubt; see the notes after the results.", "values": {"is_altermagnet": false, "largest_spin_moment_within_a_sphere_μB": 0.84}, "structure": {"cell": {"a": 6.982, "c": 8.053}, "sites": [["Fr", "2a", 0, 0, 0], ["Fr", "4d", 0, 0.5, 0.25], ["Pt", "2b", 0, 0, 0.5], ["O", "8h", 0.3087, 0.3087, 0]], "relaxed_in": "r²SCAN", "starting_structure": "a guess, made by putting other elements into another crystal's structure, with its cell estimated from like compounds, by learned potentials and a fit to DFT's volumes"}, "ground_state": {"method": "r²SCAN", "program": "dft", "energy_above_hull_meV_per_atom": 0, "magnetic_order": "antiferromagnetic"}, "notes_on_the_results": {"notes": ["It isn't an altermagnet, since a translation takes one spin's atoms to the other's, which makes the two spins' bands the same at every k-point. None of the orders that were searched is one.", "The remaining notes are on the crystal's structure and ground state.", "Without a U, the gap in r²SCAN of a compound with moments on an open d shell can be several times too narrow."]}}